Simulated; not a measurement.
{"series": "Adsorption of compounds of Ta on Si(100)-(2×1), with one NH₂ and one H on each dimer, and every NH₂ on the same side of the row", "what_changes": "the ligands", "about": "These values are gathered from the members' own records, and the series may have further members that aren't given here. A pair of members is compared in the methods that have both. The methods disagree on it if two put it in opposite orders, each by more than any stated margin, and it's otherwise too close to tell if one is within that margin. Signs are counted likewise. A percentage is null where the mean size is within the margin. Agreement between methods doesn't show that they're right.", "quantities": [{"quantity": "adsorption energy, in eV", "methods_and_checks": ["Plane-wave PAW DFT, with one adsorbate in a periodic slab's cell. A learned potential proposed the poses, r²SCAN+rVV10 relaxed the best, and the other functionals took its lowest structure, which they relaxed again on metals and left as it was elsewhere, so another form may be lower in them. Each value is for the lowest structure found in which the adsorbate stays whole, counted from the clean slab and the free adsorbate, and is negative for binding. A member that reacted in every start, or in effect in its lowest structure, is missing. Reactions weren't searched for and no barrier was calculated, so a member with no remark on a lower product may be only metastable too. Members can also differ in their cell, as each one's coverage shows, and unlike surfaces in their slab's thickness and in how fully they're ended."], "members": [{"member": "TaCl5", "note": "0.8 per nm²; Ta bonded to the surface's N at 2.27 Å, hydrogen-bonded; its class is unchecked against measurements", "r²SCAN+rVV10": -1.62, "rev-vdW-DF2": -1.49, "RPBE-D3": -1.5, "HSE06-D3": -1.79, "ωB97M-V": -1.76}, {"member": "Ta(NMe2)5", "note": "0.8 per nm²; no bond to the surface; its class is unchecked against measurements", "r²SCAN+rVV10": -0.7, "rev-vdW-DF2": -0.62, "RPBE-D3": -0.66, "HSE06-D3": -0.77, "ωB97M-V": -0.79}, {"member": "Ta(NtBu)(NEt2)3", "note": "0.4 per nm²; no bond to the surface; its class is unchecked against measurements", "r²SCAN+rVV10": -0.87, "rev-vdW-DF2": -0.79, "RPBE-D3": -0.85, "HSE06-D3": -0.95, "ωB97M-V": -0.98}], "agreement": {"margin": 0.05, "all methods": {"on_each_member's_sign": {"agree": 3, "disagree": 0}, "on_each_pair's_order": {"agree": 3, "disagree": 0}}, "rev-vdW-DF2 against r²SCAN+rVV10": {"on_each_member's_sign": {"agree": 3, "disagree": 0}, "on_each_pair's_order": {"agree": 3, "disagree": 0}, "mean_difference": 0.0967, "mean_absolute_difference_as_percent_of_the_mean_size": 9.1, "mean_absolute_difference_in_changes_between_members_as_percent_of_their_mean_size": 5.4}, "RPBE-D3 against r²SCAN+rVV10": {"on_each_member's_sign": {"agree": 3, "disagree": 0}, "on_each_pair's_order": {"agree": 3, "disagree": 0}, "mean_difference": 0.06, "mean_absolute_difference_as_percent_of_the_mean_size": 5.6, "mean_absolute_difference_in_changes_between_members_as_percent_of_their_mean_size": 10.9}, "HSE06-D3 against r²SCAN+rVV10": {"on_each_member's_sign": {"agree": 3, "disagree": 0}, "on_each_pair's_order": {"agree": 3, "disagree": 0}, "mean_difference": -0.107, "mean_absolute_difference_as_percent_of_the_mean_size": 10.0, "mean_absolute_difference_in_changes_between_members_as_percent_of_their_mean_size": 10.9}, "ωB97M-V against r²SCAN+rVV10": {"on_each_member's_sign": {"agree": 3, "disagree": 0}, "on_each_pair's_order": {"agree": 3, "disagree": 0}, "mean_difference": -0.113, "mean_absolute_difference_as_percent_of_the_mean_size": 10.7, "mean_absolute_difference_in_changes_between_members_as_percent_of_their_mean_size": 5.4}}}]}